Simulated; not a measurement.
{"formula": "GdBiO4", "space_group": "C2/c", "property": "orbital make-up of the electronic states", "method": {"name": "r²SCAN, with Löwdin's projections of the states", "program": "our DFT code", "known_error": "In our tests on 61 crystals, our DFT code and VASP agreed within 0.05 eV on a centre and 1 point on a share nine times in ten, but another choice of orbitals often changes a share by 10 to 60% of itself, and typically moves a centre by 0.1 eV, or by 0.3 for an early metal's d and 0.7 for a metal's p."}, "notes": ["Our DFT code projects the states on free atoms' orbitals, made orthogonal by Löwdin's method, and our own script averages over energy, so counts and shares are approximate.", "A shell's centre is the mean energy of the middle 80% of its filled states, over all its element's atoms, and its marks are the means around their 10% and 90% points. Its count includes its share of the bonds, so a formally empty shell has one too.", "What a shell has below the lowest energy that is counted, as in the 2s bands of N, O and F, is left out, so its count can be short.", "r²SCAN puts Gd's filled 4f states about 3 eV too high, and its empty ones too low.", "Energies are from the valence-band top, and states are counted down to −12 eV, or −17 for Bi 6s. A shell may have gaps between its marks, so its centre is a mean and needn't be a level. Weight in a distant band can pull a mark far out, and the centre too.", "The shares of the highest filled and the lowest empty state are means over any states that are degenerate with them. Those within 0.3 eV can differ, since a flatter band nearby can outweigh that state.", "The rest of the states lies in shells that aren't named, such as most elements' outer s, or in no orbital, as between the atoms. Most metals' empty p shells aren't projected on, so their neighbours' counts and shares take in part of that weight.", "The d shell of Gd is wide enough to take in part of the neighbours' states, so its weight in the filled states can be too high.", "These states are calculated without spin–orbit coupling, which would split Bi 6p and Gd 4f.", "The remaining notes are on the crystal's structure and ground state.", "The gap in r²SCAN is typically 20 to 30% too narrow, by our tests.", "r²SCAN can choose the wrong magnetic order, or give one to a crystal that really has none."], "values": {"filled_shells": {"Gd 5d": {"electrons_per_atom": 1.1, "centre_eV": -2.4, "lower_mark_eV": -4.5, "upper_mark_eV": -0.9}, "Gd 4f": {"electrons_per_atom": 7.1, "centre_eV": -2.02, "lower_mark_eV": -2.3, "upper_mark_eV": -1.3}, "Bi 6s": {"electrons_per_atom": 1.0, "centre_eV": -8.57, "lower_mark_eV": -9.9, "upper_mark_eV": -7.5}, "Bi 6p": {"electrons_per_atom": 1.1, "centre_eV": -3.84, "lower_mark_eV": -4.7, "upper_mark_eV": -2.2}, "O 2p": {"electrons_per_atom": 4.9, "centre_eV": -1.89, "lower_mark_eV": -4.4, "upper_mark_eV": -0.4}}, "shares_within_0.3_eV_of_the_valence_band_top_percent": {"O 2p": 93, "Gd 4f": 4, "Gd 5d": 1, "the rest": 2}, "shares_within_0.3_eV_of_the_conduction_band_bottom_percent": {"O 2p": 52, "Bi 6s": 23, "Gd 4f": 1, "Gd 5d": 1, "the rest": 22}, "shares_of_the_highest_filled_state_percent": {"O 2p": 94, "Gd 4f": 4, "the rest": 1}, "shares_of_the_lowest_empty_state_percent": {"O 2p": 48, "Bi 6s": 23, "Gd 4f": 1, "Gd 5d": 1, "the rest": 27}}, "structure": {"cell": {"a": 7.266, "b": 11.217, "c": 5.268, "beta": 130.63}, "sites": [["Gd", "4e", 0, 0.1359, 0.25], ["Bi", "4e", 0, 0.6015, 0.25], ["O", "8f", 0.1711, 0.2831, 0.6674], ["O", "8f", 0.2429, 0.4719, 0.2311]], "relaxed_in": "r²SCAN", "starting_structure": "a guess, made by putting other elements into another crystal's structure, and relaxing or resizing it with learned potentials"}, "ground_state": {"method": "r²SCAN", "program": "our DFT code", "energy_above_hull_meV_per_atom": 6, "magnetic_order": "antiferromagnetic"}, "notes_on_the_results": {"notes": ["The remaining notes are on the crystal's structure and ground state.", "The crystal lies 6 meV per atom above another structure of this formula, one built by analogy with a form of PrBiO₄, in space group P2_1/c."]}, "run_times": {"this_property": ["Our DFT code, r²SCAN single point with density of states (12 atoms, 6×6×6 k-mesh, 12×12×12 k-mesh for the density of states, spin-polarised): 2.4 min on 16 vCPUs (AMD EPYC)."]}}